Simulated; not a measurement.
{"material": "R-3 NiTiO₃(0001) on P-3m1 SrMg₂As₂(0001)", "family": "junctions of semiconductors and insulators", "design": {"substrate": "SrMg2As2", "film": "NiTiO3", "fit": 1}, "method": "One abrupt interface between two stoichiometric slabs in vacuum, at 0 K, with the film strained to the substrate. Indices are on the axes of each space group's standard setting. Each crystal was relaxed beforehand in r²SCAN+rVV10 in VASP. The learned potential PET-MAD ranked its faces and endings, and with D3 chose the arrangement, and but for magnetic metals and some other magnets set the film's thinning and inner displacements and each slab's far face, which DFT holds as they are. r²SCAN+rVV10 in our DFT code (PAW, 480 eV, dipole correction) relaxed up to 6 Å on each side of the interface, and the same atoms of each slab alone, for up to three pairs of endings. The values are those of the pair with the highest work of separation less the cost of its two cuts, which is the potential's less what the bare slabs gain in DFT. Band edges are those of the unstrained bulk crystals in HSE06, plus any spin–orbit shift from r²SCAN in VASP, lined up by the atoms' potentials in each slab's middle, and followed to the interface along any field there.", "check_against_measurements": {"summary": "The valence offsets were compared with published measurements on 103 pairs, whatever face was measured, and the conduction offsets on 40, many of them derived from measured gaps. They were 0.91 and 0.93 eV off (root mean square). Half of the valence offsets were within 0.38 eV, but 19 missed by over 1 eV, and the worst by 3.9 eV. Sorted afterwards, those with a face that is said to be made neutral by a partly filled plane, or with a warning of a field, did no better than predicting no change, and those with a gap of over 6 eV were about 1.2 eV off. The work and the dipole are unchecked. About a fifth of the library was added after this comparison: most of its magnets, ordered alloys and semimetals, every crystal of over 24 atoms, and those with Pr, Nd or a noble gas.", "properties": {"valence offset": {"bar": "missed, with a mean error in a change of 0.92 eV, against a bar of 0.35 and 1.76 for predicting no change", "least_change_taken_as_resolved": "0.95 eV"}, "conduction offset": {"bar": "missed, with a mean error in a change of 0.70 eV, against a bar of 0.35 and 1.42 for predicting no change", "least_change_taken_as_resolved": "0.95 eV"}}}, "known_limit": "Our DFT code often warns that a k-mesh, which is shifted off Γ, lacks the crystal's symmetry. For 107 bulk crystals with that warning, the HSE06 gaps were within 0.1 eV of VASP's. Its effect on the slabs is untested.", "warnings": ["HSE06 can miss a magnet's gap by over 1 eV. It makes those of iron(III)'s and chromium(III)'s oxides too wide, and those of manganese(II)'s compounds too narrow.", "Nothing tests how far the two crystals would react in time, or whether this interface could be grown. Other faces, endings or oxygen contents can give very different values."], "caution": "Some of these results are doubtful; see the notes after them.", "substrate": {"formula": "SrMg2As2", "space_group": "P-3m1", "lattice_lengths_A": [4.402, 4.402, 7.389], "face": "(0001)", "cells_in_the_ending": 1, "outer_planes_before_relaxing": "Mg, As at 0.8 Å, Sr at 2.7 Å", "on_the_relaxed_bare_face": "each element's outermost atom lies at a depth of 0.0 Å for Mg, 0.6 Å for As and 2.6 Å for Sr", "hse06_gap_eV": 1.86, "r2scan_rvv10_gap_without_spin_orbit_coupling_eV": 1.7, "spin_orbit_coupling_included": true, "bare_ionisation_energy_eV": 4.18, "bare_electron_affinity_eV": 2.32}, "film": {"formula": "NiTiO3", "space_group": "R-3", "lattice_lengths_A": [5.018, 5.018, 13.658], "face": "(0001)", "cells_in_the_ending": 1, "outer_planes_before_relaxing": "Ni, O₃ at 0.9 Å, Ti at 1.7 Å, Ti at 2.4 Å", "on_the_relaxed_bare_face": "each element's outermost atom lies at a depth of 0.0 Å for Ni, 0.4 Å for O and 1.2 Å for Ti", "note": "The lattice lengths are the unstrained crystal's, and the bare levels the strained film's.", "hse06_gap_eV": 4.17, "r2scan_rvv10_gap_without_spin_orbit_coupling_eV": 2.34, "spin_orbit_coupling_included": false, "bare_ionisation_energy_eV": 6.59, "bare_electron_affinity_eV": 2.42}, "fit": "3 cells of NiTiO₃(0001) on 4 of SrMg₂As₂(0001), with [1-100] along [11-20], in 67.1 Å² and 180 atoms; the film is strained by +1.3% and +1.3% in the plane and −0.5% along its normal", "values": {"valence_offset_eV": -2.71, "conduction_offset_eV": -0.41, "work_of_separation_J_per_m2": 1.6, "shortest_distance_across_A": 1.99, "interface_dipole_eV": -0.31, "alignment": "staggered (type II), with the lower conduction edge in NiTiO₃ and the higher valence edge in SrMg₂As₂"}, "standard_errors": {}, "definitions": {"valence_offset_eV": "The film's valence edge less the substrate's.", "conduction_offset_eV": "The film's conduction edge less the substrate's.", "work_of_separation_J_per_m2": "The energy to part the interface into two relaxed slabs, with the film still strained.", "shortest_distance_across_A": "The shortest distance between an atom of the substrate and one of the film.", "interface_dipole_eV": "How far joining raises the film's levels against the substrate's, from where a common vacuum level puts them."}, "search": ["the learned potential PET-MAD, with D3's dispersion, relaxed 32 placings, and has a work of separation of 1.26 J/m² for this one", "SrMg₂As₂ ends, before relaxing and in one cell of its face, in Mg, As at 0.8 Å, Sr at 2.7 Å", "NiTiO₃ ends, before relaxing and in one cell of its face, in Ni, O₃ at 0.9 Å, Ti at 1.7 Å, Ti at 2.4 Å", "the potential has no spin, and was given Mg in place of Ni"], "other_endings": [], "bonding": "shortest distance across 1.99 Å (O–Mg, the film's atom first); contacts within 1.17 times their covalent radii and 0.7 Å of both atoms' shortest: O–Mg 11.9 per nm² at 1.99–2.25 Å, Ni–As 6.0 per nm² at 2.31–2.79 Å, Ni–Mg 3.0 per nm² at 2.70–2.74 Å, Ti–Mg 1.5 per nm² at 2.88 Å", "magnetism": ["bulk NiTiO₃ is antiferromagnetic, with 1.6 µB on Ni, which came lowest from 8 collinear starts in VASP's r²SCAN before it was relaxed, by 3 meV for each magnetic atom; longer and non-collinear orders weren't tried, and the real crystal's may differ", "in our DFT code's spheres, which differ from VASP's, its magnetic atoms nearest the interface have 1.4 µB on Ni, against 1.5 µB on Ni at the bare face; inside the slab they have 1.6 µB on Ni", "NiTiO₃'s cells are counted as magnetic ones, and its slab's moments needn't cancel", "with spins started as in the bulk, the joined cell has −0.1 µB, and its parts 0.0"], "moments_of_the_structures_atoms_bohr_magnetons": [-0.0, -0.0, 0.0, -0.0, 0.0, 0.0, 0.0, 0.0, 0.0, 0.0, 0.0, 0.01, 0.02, 0.1, -0.0, -0.0, -0.0, 0.0, 0.0, 0.0, 0.0, 0.0, 0.0, 0.0, 0.0, 0.0, 0.01, 0.01, 0.07, 0.0, -0.0, -0.0, 0.0, 0.0, 0.0, 0.0, 0.0, 0.0, 0.0, 0.0, 0.0, 0.01, 0.01, 0.11, 0.0, -0.0, -0.0, 0.0, -0.0, 0.0, 0.0, 0.0, 0.0, 0.0, 0.0, 0.0, 0.0, 0.01, 0.09, 0.0, 1.54, 0.07, 0.07, 0.07, 0.01, -0.03, -0.07, -0.07, -0.07, -1.63, -1.65, -0.07, -0.07, -0.07, -0.04, 0.04, 0.07, 0.07, 0.07, 1.64, 1.64, 0.07, 0.07, 0.07, 0.04, -0.04, -0.08, -0.07, -0.07, -1.63, -1.62, -0.07, -0.07, -0.07, -0.04, 0.01, 0.02, 0.04, 0.05, 1.36, 1.54, 0.07, 0.07, 0.07, 0.01, -0.03, -0.07, -0.07, -0.07, -1.63, -1.65, -0.07, -0.07, -0.07, -0.04, 0.04, 0.07, 0.07, 0.07, 1.64, 1.64, 0.07, 0.07, 0.07, 0.04, -0.04, -0.07, -0.07, -0.07, -1.63, -1.62, -0.07, -0.07, -0.06, -0.04, 0.0, 0.03, 0.02, 0.04, 1.43, 1.54, 0.07, 0.07, 0.07, 0.01, -0.03, -0.07, -0.07, -0.07, -1.63, -1.65, -0.07, -0.07, -0.07, -0.04, 0.04, 0.07, 0.07, 0.07, 1.64, 1.64, 0.07, 0.07, 0.07, 0.04, -0.04, -0.07, -0.07, -0.07, -1.64, -1.62, -0.07, -0.07, -0.08, -0.04, 0.02, 0.02, 0.02, 0.04, 1.41], "structure": {"cell_A": [[8.804, 0.0, 0.0], [-4.402, 7.624, 0.0], [0.0, 0.0, 51.84]], "symbols": "Mg As Sr As Mg Mg As Sr As Mg Mg As Sr As Mg Mg As Sr As Mg Mg As Sr As Mg Mg As Sr As Mg Mg As Sr As Mg Mg As Sr As Mg Mg As Sr As Mg Mg As Sr As Mg Mg As Sr As Mg Mg As Sr As Mg Ni O O O Ti Ti O O O Ni Ni O O O Ti Ti O O O Ni Ni O O O Ti Ti O O O Ni Ni O O O Ti Ti O O O Ni Ni O O O Ti Ti O O O Ni Ni O O O Ti Ti O O O Ni Ni O O O Ti Ti O O O Ni Ni O O O Ti Ti O O O Ni Ni O O O Ti Ti O O O Ni Ni O O O Ti Ti O O O Ni Ni O O O Ti Ti O O O Ni Ni O O O Ti Ti O O O Ni", "substrate_atoms": 60, "positions_from_the_learned_potential_A": [[2.2, 1.27, 6.68], [-0.0, 2.54, 7.27], [0.0, 0.0, 9.28], [2.2, 1.27, 11.2], [-0.0, 2.54, 12.01], [2.2, 1.27, 13.91], [-0.0, 2.54, 14.71], [0.0, 0.0, 16.65], [2.2, 1.27, 18.59], [-0.0, 2.54, 19.4], [2.2, 1.27, 21.29], [-0.0, 2.53, 22.08], [8.75, 0.02, 24.15], [2.28, 1.03, 25.97], [0.69, 2.75, 27.34], [-0.0, 5.09, 6.68], [-2.2, 6.36, 7.27], [-2.2, 3.82, 9.28], [-0.0, 5.08, 11.2], [-2.2, 6.35, 12.01], [-0.0, 5.08, 13.91], [-2.2, 6.35, 14.71], [-2.2, 3.81, 16.65], [-0.0, 5.08, 18.59], [-2.2, 6.35, 19.4], [-0.0, 5.08, 21.29], [-2.21, 6.36, 22.09], [-2.15, 3.83, 23.99], [0.18, 5.11, 25.98], [-2.25, 5.78, 26.76], [6.6, 1.27, 6.68], [4.4, 2.54, 7.27], [4.4, 0.0, 9.28], [6.6, 1.27, 11.2], [4.4, 2.54, 12.01], [6.6, 1.27, 13.91], [4.4, 2.54, 14.71], [4.4, -0.0, 16.65], [6.6, 1.27, 18.59], [4.4, 2.54, 19.4], [6.6, 1.27, 21.29], [4.4, 2.53, 22.09], [0.05, 7.56, 24.01], [6.57, 1.47, 25.96], [4.3, 2.66, 26.37], [4.4, 5.09, 6.68], [2.2, 6.36, 7.27], [2.2, 3.82, 9.28], [4.4, 5.08, 11.2], [2.2, 6.35, 12.01], [4.4, 5.08, 13.91], [2.2, 6.35, 14.71], [2.2, 3.81, 16.65], [4.4, 5.08, 18.59], [2.2, 6.35, 19.4], [4.4, 5.08, 21.29], [2.21, 6.36, 22.07], [2.15, 3.83, 23.98], [4.26, 5.1, 25.79], [0.71, 7.56, 27.49], [6.68, 2.72, 45.16], [-0.53, 6.82, 44.85], [5.03, 1.82, 44.85], [2.32, 7.13, 44.85], [5.21, 0.17, 44.04], [3.74, 2.72, 43.53], [0.73, 6.22, 42.67], [3.88, 1.03, 42.67], [6.62, 0.9, 42.67], [6.68, 2.72, 41.73], [5.21, 0.18, 41.17], [-2.0, 4.25, 40.27], [-0.87, 1.84, 40.27], [5.28, 2.06, 40.27], [8.14, 0.18, 39.45], [6.68, 2.72, 38.86], [-0.79, 3.72, 38.04], [6.88, 1.05, 38.03], [5.13, 3.37, 38.04], [5.21, 0.18, 37.15], [3.74, 2.72, 36.63], [5.34, 1.71, 35.74], [2.07, 6.92, 35.74], [-0.58, 7.14, 35.74], [6.68, 2.72, 34.92], [5.21, 0.18, 34.33], [6.55, 1.18, 33.5], [5.41, 3.59, 33.5], [-0.74, 3.37, 33.5], [8.14, 0.18, 32.71], [6.67, 2.75, 32.06], [-0.6, 6.8, 31.1], [5.03, 1.87, 31.19], [2.38, 7.1, 31.22], [5.25, 0.2, 30.43], [3.73, 2.75, 29.76], [0.84, 6.2, 28.98], [4.0, 1.04, 28.93], [6.56, 0.81, 29.08], [6.68, 2.61, 28.31], [2.27, 5.26, 45.16], [-0.53, 1.74, 44.85], [0.63, 4.36, 44.85], [2.32, 2.05, 44.85], [0.81, 2.72, 44.04], [-0.66, 5.26, 43.53], [0.73, 1.14, 42.67], [-0.52, 3.57, 42.67], [2.21, 3.44, 42.67], [2.27, 5.26, 41.73], [0.8, 2.72, 41.17], [2.4, 6.79, 40.27], [3.54, 4.38, 40.27], [0.88, 4.6, 40.27], [3.74, 2.72, 39.45], [2.27, 5.26, 38.86], [3.61, 6.27, 38.04], [2.48, 3.59, 38.03], [0.73, 5.92, 38.04], [0.81, 2.72, 37.15], [-0.66, 5.26, 36.63], [0.93, 4.25, 35.74], [2.07, 1.84, 35.74], [-0.58, 2.06, 35.74], [2.27, 5.26, 34.92], [0.81, 2.72, 34.33], [2.15, 3.72, 33.5], [1.01, 6.13, 33.5], [3.67, 5.92, 33.5], [3.75, 2.71, 32.68], [2.29, 5.24, 32.04], [-0.57, 1.75, 31.19], [0.64, 4.41, 31.11], [2.33, 1.97, 31.06], [0.75, 2.7, 30.34], [-0.58, 5.28, 29.72], [0.55, 1.24, 28.92], [-0.5, 3.57, 28.92], [2.24, 3.36, 28.78], [2.48, 5.19, 27.89], [2.27, 0.18, 45.16], [3.87, 4.28, 44.85], [-3.78, 6.9, 44.85], [-2.08, 4.59, 44.85], [5.21, 5.26, 44.04], [8.14, 0.17, 43.53], [5.13, 3.68, 42.67], [3.88, 6.11, 42.67], [-2.19, 5.98, 42.67], [2.27, 0.18, 41.73], [5.21, 5.26, 41.17], [2.4, 1.71, 40.27], [-0.87, 6.92, 40.27], [-3.52, 7.14, 40.27], [-0.66, 5.26, 39.45], [2.27, 0.18, 38.86], [3.61, 1.18, 38.04], [-1.93, 6.13, 38.03], [0.73, 0.83, 38.04], [5.21, 5.26, 37.15], [8.14, 0.18, 36.63], [-3.47, 6.79, 35.74], [-2.33, 4.38, 35.74], [3.82, 4.6, 35.74], [2.27, 0.18, 34.92], [5.21, 5.26, 34.33], [-2.25, 6.27, 33.5], [1.01, 1.05, 33.5], [3.67, 0.83, 33.5], [-0.66, 5.26, 32.65], [2.27, 0.16, 32.06], [3.84, 4.27, 31.08], [-3.71, 6.93, 31.06], [-2.05, 4.56, 31.04], [5.22, 5.24, 30.2], [8.11, 0.11, 29.81], [5.11, 3.62, 28.91], [3.86, 6.13, 28.98], [-2.11, 6.02, 28.8], [2.22, 0.37, 28.52]], "relaxed_positions_A": [[2.2, 1.27, 6.68], [-0.0, 2.54, 7.27], [0.0, 0.0, 9.28], [2.2, 1.27, 11.2], [0.0, 2.54, 12.01], [2.2, 1.27, 13.91], [0.0, 2.54, 14.71], [0.0, 0.0, 16.65], [2.2, 1.27, 18.59], [0.0, 2.54, 19.4], [2.2, 1.27, 21.29], [-0.01, 2.54, 22.11], [8.75, 0.04, 24.16], [2.33, 1.03, 26.08], [0.68, 2.78, 27.4], [-0.0, 5.09, 6.68], [-2.2, 6.36, 7.27], [-2.2, 3.82, 9.28], [0.0, 5.08, 11.2], [-2.2, 6.35, 12.01], [0.0, 5.08, 13.91], [-2.2, 6.35, 14.71], [-2.2, 3.81, 16.65], [0.0, 5.08, 18.59], [-2.2, 6.35, 19.4], [0.0, 5.08, 21.29], [-2.21, 6.37, 22.12], [-2.19, 3.88, 24.02], [0.23, 5.15, 26.05], [-2.26, 5.89, 26.85], [6.6, 1.27, 6.68], [4.4, 2.54, 7.27], [4.4, 0.0, 9.28], [6.6, 1.27, 11.2], [4.4, 2.54, 12.01], [6.6, 1.27, 13.91], [4.4, 2.54, 14.71], [4.4, 0.0, 16.65], [6.6, 1.27, 18.59], [4.4, 2.54, 19.4], [6.6, 1.27, 21.29], [4.4, 2.54, 22.1], [0.06, 7.6, 24.03], [6.56, 1.55, 26.0], [4.25, 2.8, 26.96], [4.4, 5.09, 6.68], [2.2, 6.36, 7.27], [2.2, 3.82, 9.28], [4.4, 5.08, 11.2], [2.2, 6.35, 12.01], [4.4, 5.08, 13.91], [2.2, 6.35, 14.71], [2.2, 3.81, 16.65], [4.4, 5.08, 18.59], [2.2, 6.35, 19.4], [4.4, 5.08, 21.29], [2.21, 6.36, 22.09], [2.18, 3.81, 24.03], [4.22, 5.13, 25.88], [0.8, 7.52, 27.51], [6.67, 2.7, 45.06], [-0.54, 6.8, 44.76], [5.02, 1.8, 44.76], [2.31, 7.11, 44.76], [5.2, 0.15, 43.95], [3.73, 2.7, 43.43], [0.72, 6.2, 42.58], [3.87, 1.01, 42.58], [6.61, 0.88, 42.58], [6.67, 2.7, 41.64], [5.2, 0.16, 41.08], [-2.01, 4.23, 40.18], [-0.87, 1.82, 40.18], [5.28, 2.04, 40.18], [8.13, 0.16, 39.36], [6.67, 2.7, 38.77], [-0.8, 3.71, 37.95], [6.87, 1.03, 37.94], [5.12, 3.35, 37.95], [5.2, 0.16, 37.06], [3.73, 2.7, 36.54], [5.33, 1.69, 35.65], [2.06, 6.9, 35.65], [-0.59, 7.12, 35.65], [6.67, 2.7, 34.83], [5.2, 0.16, 34.24], [6.54, 1.16, 33.41], [5.4, 3.57, 33.41], [-0.75, 3.35, 33.41], [8.15, 0.15, 32.53], [6.66, 2.73, 32.03], [-0.6, 6.8, 31.09], [5.03, 1.87, 31.17], [2.38, 7.06, 31.17], [5.25, 0.19, 30.38], [3.71, 2.76, 29.79], [0.81, 6.2, 29.0], [4.05, 1.05, 28.86], [6.58, 0.82, 29.02], [6.73, 2.55, 28.08], [2.26, 5.24, 45.06], [-0.54, 1.72, 44.76], [0.62, 4.34, 44.76], [2.31, 2.03, 44.76], [0.8, 2.7, 43.95], [-0.67, 5.24, 43.43], [0.72, 1.12, 42.58], [-0.53, 3.55, 42.58], [2.2, 3.42, 42.58], [2.26, 5.24, 41.64], [0.8, 2.7, 41.08], [2.39, 6.77, 40.18], [3.53, 4.36, 40.18], [0.87, 4.58, 40.18], [3.73, 2.7, 39.36], [2.26, 5.24, 38.77], [3.6, 6.25, 37.95], [2.47, 3.57, 37.94], [0.72, 5.9, 37.95], [0.8, 2.7, 37.06], [-0.67, 5.24, 36.54], [0.92, 4.23, 35.65], [2.06, 1.82, 35.65], [-0.59, 2.04, 35.65], [2.26, 5.24, 34.83], [0.8, 2.7, 34.24], [2.14, 3.71, 33.41], [1.0, 6.12, 33.41], [3.66, 5.9, 33.41], [3.73, 2.7, 32.53], [2.27, 5.23, 32.03], [-0.61, 1.71, 31.18], [0.65, 4.39, 31.1], [2.32, 1.95, 31.04], [0.69, 2.66, 30.34], [-0.58, 5.26, 29.71], [0.56, 1.21, 28.9], [-0.51, 3.53, 28.95], [2.31, 3.36, 28.69], [2.49, 5.19, 27.69], [2.26, 0.16, 45.06], [3.86, 4.26, 44.76], [-3.78, 6.88, 44.76], [-2.09, 4.57, 44.76], [5.2, 5.24, 43.95], [8.13, 0.15, 43.43], [5.12, 3.66, 42.58], [3.87, 6.09, 42.58], [-2.2, 5.96, 42.58], [2.26, 0.16, 41.64], [5.2, 5.24, 41.08], [2.39, 1.69, 40.18], [-0.87, 6.9, 40.18], [-3.53, 7.12, 40.18], [-0.67, 5.24, 39.36], [2.26, 0.16, 38.77], [3.6, 1.16, 37.95], [-1.94, 6.12, 37.94], [0.72, 0.81, 37.95], [5.2, 5.24, 37.06], [8.13, 0.16, 36.54], [-3.48, 6.77, 35.65], [-2.34, 4.36, 35.65], [3.81, 4.58, 35.65], [2.26, 0.16, 34.83], [5.2, 5.24, 34.24], [-2.26, 6.25, 33.41], [1.0, 1.03, 33.41], [3.66, 0.81, 33.41], [-0.68, 5.24, 32.49], [2.26, 0.14, 32.02], [3.82, 4.26, 31.06], [-3.72, 6.91, 31.04], [-2.06, 4.54, 31.05], [5.23, 5.22, 30.15], [8.12, 0.05, 29.73], [5.13, 3.57, 28.87], [3.85, 6.05, 28.93], [-2.13, 6.04, 28.84], [2.26, 0.41, 28.48]], "largest_force_eV_per_A": 0.043}, "notes_on_the_results": {"warnings": ["The slab of NiTiO₃ carries a field, by which its levels are put 0.28 eV lower at the interface than in its middle. The values are less sure for that.", "The joined cell has next to no gap in r²SCAN, so the offsets depend on how the states there are filled.", "The joined cell has rearranged, moving an atom of Mg in SrMg₂As₂ by 2.0 Å, and another search could end elsewhere."]}, "run_times": ["structure search with the learned potential PET-MAD and D3 (180 atoms): 340 s on 16 vCPUs (AMD EPYC).", "r²SCAN+rVV10 potentials and edges of a bulk crystal in our DFT code, 2 runs (5 to 20 atoms): 5 to 50 s each on 16 vCPUs (AMD EPYC, Intel Xeon).", "HSE06 band edges of a bulk crystal in our DFT code (5 atoms): 12 s on 16 vCPUs (AMD EPYC).", "HSE06 band edges of a bulk crystal in our DFT code (20 atoms): 26 s on 60 vCPUs (Intel Xeon).", "r²SCAN+rVV10 relaxation of a slab in our DFT code, 3 runs (60 to 180 atoms): 25 to 2,061 s each on 16 vCPUs (AMD EPYC).", "r²SCAN+rVV10 single point of a slab in our DFT code (180 atoms): 575 s on 60 vCPUs (AMD EPYC).", "r²SCAN+rVV10 single point of a slab in our DFT code, 2 runs (60 to 120 atoms): 61 to 142 s each on 16 vCPUs (AMD EPYC)."]}